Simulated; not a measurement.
{"material": "Fm-3m CaTe(100) on P2/c ScNbO₄(010)", "family": "junctions of semiconductors and insulators", "design": {"substrate": "ScNbO4", "film": "CaTe", "fit": 1}, "method": "One abrupt interface between two stoichiometric slabs in vacuum, at 0 K, with the film strained to the substrate. Indices are on the axes of each space group's standard setting. Each crystal was relaxed beforehand in r²SCAN+rVV10 in VASP. The learned potential PET-MAD ranked its faces and endings, and with D3 chose the arrangement, and but for magnetic metals and some other magnets set the film's thinning and inner displacements and each slab's far face, which DFT holds as they are. r²SCAN+rVV10 in our DFT code (PAW, 480 eV, dipole correction) relaxed up to 6 Å on each side of the interface, and the same atoms of each slab alone, for up to three pairs of endings. The values are those of the pair with the highest work of separation less the cost of its two cuts, which is the potential's less what the bare slabs gain in DFT. Band edges are those of the unstrained bulk crystals in HSE06, plus any spin–orbit shift from r²SCAN in VASP, lined up by the atoms' potentials in each slab's middle, and followed to the interface along any field there.", "check_against_measurements": {"summary": "The valence offsets were compared with published measurements on 103 pairs, whatever face was measured, and the conduction offsets on 40, many of them derived from measured gaps. They were 0.91 and 0.93 eV off (root mean square). Half of the valence offsets were within 0.38 eV, but 19 missed by over 1 eV, and the worst by 3.9 eV. Sorted afterwards, those with a face that is said to be made neutral by a partly filled plane, or with a warning of a field, did no better than predicting no change, and those with a gap of over 6 eV were about 1.2 eV off. The work and the dipole are unchecked. About a fifth of the library was added after this comparison: most of its magnets, ordered alloys and semimetals, every crystal of over 24 atoms, and those with Pr, Nd or a noble gas.", "properties": {"valence offset": {"bar": "missed, with a mean error in a change of 0.92 eV, against a bar of 0.35 and 1.76 for predicting no change", "least_change_taken_as_resolved": "0.95 eV"}, "conduction offset": {"bar": "missed, with a mean error in a change of 0.70 eV, against a bar of 0.35 and 1.42 for predicting no change", "least_change_taken_as_resolved": "0.95 eV"}}}, "known_limit": "Our DFT code often warns that a k-mesh, which is shifted off Γ, lacks the crystal's symmetry. For 107 bulk crystals with that warning, the HSE06 gaps were within 0.1 eV of VASP's. Its effect on the slabs is untested.", "warnings": ["Nothing tests how far the two crystals would react in time, or whether this interface could be grown. Other faces, endings or oxygen contents can give very different values."], "substrate": {"formula": "ScNbO4", "space_group": "P2/c", "lattice_lengths_A": [4.818, 5.673, 5.089], "face": "(010)", "cells_in_the_ending": 1, "outer_planes_before_relaxing": "O₂, Sc at 0.4 Å, Nb at 1.2 Å, O₂ at 1.6 Å", "on_the_relaxed_bare_face": "each element's outermost atom lies at a depth of 0.0 Å for O, 0.6 Å for Sc and 1.1 Å for Nb", "hse06_gap_eV": 5.14, "r2scan_rvv10_gap_without_spin_orbit_coupling_eV": 4.0, "spin_orbit_coupling_included": true, "bare_ionisation_energy_eV": 8.05, "bare_electron_affinity_eV": 2.91}, "film": {"formula": "CaTe", "space_group": "Fm-3m", "lattice_lengths_A": [6.36, 6.36, 6.36], "face": "(100)", "cells_in_the_ending": 1, "outer_planes_before_relaxing": "CaTe, CaTe at 3.2 Å", "on_the_relaxed_bare_face": "each element's outermost atom lies at a depth of 0.0 Å for Te and 0.2 Å for Ca", "note": "The lattice lengths are the unstrained crystal's, and the bare levels the strained film's.", "hse06_gap_eV": 2.02, "r2scan_rvv10_gap_without_spin_orbit_coupling_eV": 1.9, "spin_orbit_coupling_included": true, "bare_ionisation_energy_eV": 4.64, "bare_electron_affinity_eV": 2.62}, "fit": "5 cells of CaTe(100) on 4 of ScNbO₄(010), with [031] along [100], in 98.0 Å² and 252 atoms; the film is strained by +1.4% and −4.4% in the plane and +0.7% along its normal", "values": {"valence_offset_eV": 3.79, "conduction_offset_eV": 0.68, "work_of_separation_J_per_m2": 0.48, "shortest_distance_across_A": 2.46, "interface_dipole_eV": 0.38, "alignment": "staggered (type II), with the lower conduction edge in ScNbO₄ and the higher valence edge in CaTe"}, "standard_errors": {}, "definitions": {"valence_offset_eV": "The film's valence edge less the substrate's.", "conduction_offset_eV": "The film's conduction edge less the substrate's.", "work_of_separation_J_per_m2": "The energy to part the interface into two relaxed slabs, with the film still strained.", "shortest_distance_across_A": "The shortest distance between an atom of the substrate and one of the film.", "interface_dipole_eV": "How far joining raises the film's levels against the substrate's, from where a common vacuum level puts them."}, "search": ["the learned potential PET-MAD, with D3's dispersion, relaxed 32 placings, and has a work of separation of 0.61 J/m² for this one", "ScNbO₄ ends, before relaxing and in one cell of its face, in O₂, Sc at 0.4 Å, Nb at 1.2 Å, O₂ at 1.6 Å", "CaTe ends, before relaxing and in one cell of its face, in CaTe, CaTe at 3.2 Å"], "other_endings": [], "bonding": "shortest distance across 2.46 Å (Ca–O, the film's atom first); contacts within 1.17 times their covalent radii and 0.7 Å of both atoms' shortest: Ca–O 6.1 per nm² at 2.46–2.75 Å, Te–Sc 3.1 per nm² at 2.96–3.34 Å", "structure": {"cell_A": [[9.635, 0.0, 0.0], [0.203, 10.176, 0.0], [0.0, 0.0, 53.76]], "symbols": "O O Sc Nb O O O O Nb Sc O O O O Sc Nb O O O O Nb Sc O O O O Sc Nb O O O O Nb Sc O O O O Sc Nb O O O O Nb Sc O O O O Sc Nb O O O O Nb Sc O O O O Sc Nb O O O O Nb Sc O O O O Sc Nb O O O O Nb Sc O O O O Sc Nb O O O O Nb Sc O O O O Sc Nb O O O O Nb Sc O O O O Sc Nb O O O O Nb Sc O O O O Sc Nb O O O O Nb Sc O O O O Sc Nb O O O O Nb Sc O O O O Sc Nb O O O O Nb Sc O O O O Sc Nb O O O O Nb Sc O O O O Sc Nb O O O O Nb Sc O O O O Sc Nb O O O O Nb Sc O O Ca Te Ca Te Ca Te Ca Te Ca Te Ca Te Ca Te Ca Te Ca Te Ca Te Ca Te Ca Te Ca Te Ca Te Ca Te Ca Te Ca Te Ca Te Ca Te Ca Te Ca Te Ca Te Ca Te Ca Te Ca Te Ca Te Ca Te Ca Te Ca Te Ca Te", "substrate_atoms": 192, "positions_from_the_learned_potential_A": [[1.34, 4.84, 6.93], [3.61, 2.81, 6.93], [9.65, 1.28, 7.58], [2.48, 3.82, 7.99], [1.36, 2.3, 8.57], [3.5, 0.25, 8.56], [3.54, 2.81, 9.7], [1.42, 4.83, 9.7], [2.44, 1.28, 10.21], [4.9, 3.82, 10.9], [3.68, 0.46, 11.34], [1.18, 2.09, 11.34], [1.23, 4.61, 12.59], [3.74, 3.02, 12.59], [0.03, 1.27, 12.98], [2.49, 3.82, 13.74], [1.4, 2.23, 14.19], [3.47, 0.31, 14.19], [3.52, 2.86, 15.38], [1.45, 4.78, 15.38], [2.43, 1.27, 15.83], [4.89, 3.82, 16.58], [3.69, 0.47, 16.98], [1.18, 2.07, 16.98], [1.23, 4.61, 18.26], [3.74, 3.02, 18.26], [0.03, 1.27, 18.66], [2.49, 3.82, 19.41], [1.4, 2.23, 19.86], [3.47, 0.31, 19.86], [3.52, 2.86, 21.05], [1.45, 4.78, 21.05], [2.43, 1.27, 21.5], [4.89, 3.82, 22.25], [3.69, 0.47, 22.65], [1.18, 2.07, 22.65], [1.29, 4.67, 23.82], [3.75, 3.04, 23.91], [9.65, 1.31, 24.37], [2.57, 3.98, 24.99], [1.36, 2.56, 25.62], [3.52, 0.45, 25.59], [3.71, 2.9, 26.68], [1.26, 5.24, 26.38], [2.56, 1.45, 27.31], [4.9, 3.84, 27.91], [3.68, 0.47, 28.44], [1.52, 2.74, 28.27], [1.45, 9.92, 6.93], [3.72, 7.9, 6.93], [9.76, 6.37, 7.58], [2.58, 8.91, 7.99], [1.46, 7.39, 8.57], [3.6, 5.34, 8.56], [3.64, 7.9, 9.7], [1.52, 9.92, 9.7], [2.54, 6.36, 10.21], [5.0, 8.9, 10.9], [3.78, 5.54, 11.34], [1.28, 7.18, 11.34], [1.33, 9.7, 12.59], [3.84, 8.11, 12.59], [9.76, 6.36, 12.98], [2.59, 8.9, 13.74], [1.5, 7.32, 14.19], [3.57, 5.4, 14.19], [3.62, 7.94, 15.38], [1.55, 9.86, 15.38], [2.54, 6.36, 15.83], [5.0, 8.9, 16.58], [3.79, 5.56, 16.98], [1.28, 7.16, 16.98], [1.33, 9.7, 18.26], [3.84, 8.11, 18.26], [9.76, 6.36, 18.66], [2.59, 8.9, 19.41], [1.5, 7.32, 19.86], [3.57, 5.4, 19.86], [3.62, 7.94, 21.05], [1.55, 9.86, 21.05], [2.54, 6.36, 21.5], [5.0, 8.9, 22.25], [3.79, 5.56, 22.65], [1.28, 7.16, 22.65], [1.38, 9.8, 23.93], [3.84, 8.14, 23.99], [0.18, 6.33, 24.38], [2.66, 9.08, 25.07], [1.37, 7.71, 25.66], [3.56, 5.54, 25.56], [3.61, 8.03, 26.89], [1.39, 0.06, 26.68], [2.38, 6.57, 27.3], [5.08, 8.76, 28.08], [3.25, 5.25, 28.31], [1.11, 7.53, 28.31], [6.16, 4.84, 6.93], [8.43, 2.81, 6.93], [4.84, 1.28, 7.58], [7.29, 3.82, 7.99], [6.18, 2.3, 8.57], [8.31, 0.25, 8.56], [8.36, 2.81, 9.7], [6.24, 4.83, 9.7], [7.25, 1.28, 10.21], [0.08, 3.82, 10.9], [8.5, 0.46, 11.34], [6.0, 2.09, 11.34], [6.05, 4.61, 12.59], [8.56, 3.02, 12.59], [4.84, 1.27, 12.98], [7.3, 3.82, 13.74], [6.22, 2.23, 14.19], [8.29, 0.31, 14.19], [8.34, 2.86, 15.38], [6.27, 4.78, 15.38], [7.25, 1.27, 15.83], [9.71, 3.82, 16.58], [8.51, 0.47, 16.98], [6.0, 2.07, 16.98], [6.05, 4.61, 18.26], [8.56, 3.02, 18.26], [4.84, 1.27, 18.66], [7.3, 3.82, 19.41], [6.22, 2.23, 19.86], [8.29, 0.31, 19.86], [8.34, 2.86, 21.05], [6.27, 4.78, 21.05], [7.25, 1.27, 21.5], [9.71, 3.82, 22.25], [8.51, 0.47, 22.65], [6.0, 2.07, 22.65], [6.01, 4.59, 23.9], [8.53, 2.95, 23.81], [4.84, 1.27, 24.25], [7.23, 3.67, 24.95], [6.23, 2.07, 25.49], [8.61, 10.16, 25.58], [8.44, 2.54, 26.41], [6.17, 4.62, 26.64], [7.26, 1.13, 27.17], [0.16, 3.77, 27.13], [8.54, 0.28, 28.2], [6.43, 2.29, 28.34], [6.26, 9.92, 6.93], [8.53, 7.9, 6.93], [4.94, 6.37, 7.58], [7.4, 8.91, 7.99], [6.28, 7.39, 8.57], [8.41, 5.34, 8.56], [8.46, 7.9, 9.7], [6.34, 9.92, 9.7], [7.36, 6.36, 10.21], [0.18, 8.9, 10.9], [8.6, 5.54, 11.34], [6.1, 7.18, 11.34], [6.15, 9.7, 12.59], [8.66, 8.11, 12.59], [4.94, 6.36, 12.98], [7.4, 8.9, 13.74], [6.32, 7.32, 14.19], [8.39, 5.4, 14.19], [8.44, 7.94, 15.38], [6.37, 9.86, 15.38], [7.35, 6.36, 15.83], [9.81, 8.9, 16.58], [8.61, 5.56, 16.98], [6.1, 7.16, 16.98], [6.15, 9.7, 18.26], [8.66, 8.11, 18.26], [4.94, 6.36, 18.66], [7.4, 8.9, 19.41], [6.32, 7.32, 19.86], [8.39, 5.4, 19.86], [8.44, 7.94, 21.05], [6.37, 9.86, 21.05], [7.35, 6.36, 21.5], [9.81, 8.9, 22.25], [8.61, 5.56, 22.65], [6.1, 7.16, 22.65], [6.13, 9.68, 23.96], [8.63, 8.01, 23.91], [4.92, 6.35, 24.26], [7.34, 8.73, 25.03], [6.25, 7.2, 25.53], [8.37, 5.18, 25.45], [8.37, 7.69, 26.64], [6.34, 9.72, 26.83], [7.33, 6.14, 27.15], [9.77, 8.99, 27.17], [8.51, 5.08, 28.05], [6.14, 6.92, 28.41], [3.1, 7.41, 46.65], [3.92, 0.29, 46.83], [3.92, 0.29, 43.61], [3.1, 7.41, 43.55], [3.09, 7.41, 40.38], [3.92, 0.29, 40.38], [3.92, 0.29, 37.18], [3.09, 7.41, 37.18], [3.12, 7.41, 33.92], [3.92, 0.32, 34.04], [3.8, 0.45, 30.85], [3.31, 7.57, 30.74], [4.95, 3.34, 46.65], [5.97, 6.39, 46.83], [5.97, 6.4, 43.61], [4.94, 3.34, 43.55], [4.94, 3.34, 40.38], [5.97, 6.39, 40.38], [5.97, 6.39, 37.18], [4.94, 3.34, 37.18], [4.94, 3.38, 34.03], [5.99, 6.41, 34.02], [6.12, 6.45, 30.77], [4.88, 3.48, 30.87], [8.84, 5.37, 46.65], [0.23, 8.43, 46.83], [0.23, 8.43, 43.61], [8.84, 5.38, 43.55], [8.84, 5.38, 40.38], [0.22, 8.43, 40.38], [0.22, 8.43, 37.18], [8.84, 5.38, 37.18], [8.87, 5.34, 34.05], [0.23, 8.41, 33.98], [0.34, 8.24, 30.71], [8.92, 5.27, 31.03], [1.05, 1.3, 46.65], [2.08, 4.36, 46.83], [2.08, 4.36, 43.61], [1.05, 1.31, 43.55], [1.05, 1.31, 40.38], [2.07, 4.36, 40.38], [2.07, 4.36, 37.18], [1.05, 1.31, 37.18], [1.02, 1.32, 33.99], [2.1, 4.37, 33.98], [2.02, 4.19, 30.25], [0.9, 1.16, 30.94], [7.0, 9.44, 46.65], [7.82, 2.32, 46.83], [7.82, 2.33, 43.61], [6.99, 9.45, 43.55], [6.99, 9.45, 40.38], [7.81, 2.32, 40.38], [7.81, 2.32, 37.18], [6.99, 9.45, 37.18], [6.99, 9.45, 33.92], [7.77, 2.29, 33.96], [7.7, 2.25, 30.52], [6.89, 9.44, 30.68]], "relaxed_positions_A": [[1.34, 4.84, 6.93], [3.61, 2.81, 6.93], [9.65, 1.28, 7.58], [2.48, 3.82, 7.99], [1.36, 2.3, 8.57], [3.5, 0.25, 8.56], [3.54, 2.81, 9.7], [1.42, 4.83, 9.7], [2.44, 1.28, 10.21], [4.9, 3.82, 10.9], [3.68, 0.46, 11.34], [1.18, 2.09, 11.34], [1.23, 4.61, 12.59], [3.74, 3.02, 12.59], [0.03, 1.27, 12.98], [2.49, 3.82, 13.74], [1.4, 2.23, 14.19], [3.47, 0.31, 14.19], [3.52, 2.86, 15.38], [1.45, 4.78, 15.38], [2.43, 1.27, 15.83], [4.89, 3.82, 16.58], [3.69, 0.47, 16.98], [1.18, 2.07, 16.98], [1.23, 4.61, 18.26], [3.74, 3.02, 18.26], [0.03, 1.27, 18.66], [2.49, 3.82, 19.41], [1.4, 2.23, 19.86], [3.47, 0.31, 19.86], [3.52, 2.86, 21.05], [1.45, 4.78, 21.05], [2.43, 1.27, 21.5], [4.89, 3.82, 22.25], [3.69, 0.47, 22.65], [1.18, 2.07, 22.65], [1.28, 4.66, 23.84], [3.73, 3.03, 23.9], [9.65, 1.32, 24.44], [2.56, 3.96, 25.02], [1.35, 2.53, 25.64], [3.52, 0.42, 25.56], [3.71, 2.9, 26.66], [1.27, 5.18, 26.42], [2.59, 1.41, 27.31], [4.88, 3.88, 27.92], [3.71, 0.44, 28.43], [1.58, 2.66, 28.3], [1.45, 9.92, 6.93], [3.72, 7.9, 6.93], [9.76, 6.37, 7.58], [2.58, 8.91, 7.99], [1.46, 7.39, 8.57], [3.6, 5.34, 8.56], [3.64, 7.9, 9.7], [1.52, 9.92, 9.7], [2.54, 6.36, 10.21], [5.0, 8.9, 10.9], [3.78, 5.54, 11.34], [1.28, 7.18, 11.34], [1.33, 9.7, 12.59], [3.84, 8.11, 12.59], [9.76, 6.36, 12.98], [2.59, 8.9, 13.74], [1.5, 7.32, 14.19], [3.57, 5.4, 14.19], [3.62, 7.94, 15.38], [1.55, 9.86, 15.38], [2.54, 6.36, 15.83], [5.0, 8.9, 16.58], [3.79, 5.56, 16.98], [1.28, 7.16, 16.98], [1.33, 9.7, 18.26], [3.84, 8.11, 18.26], [9.76, 6.36, 18.66], [2.59, 8.9, 19.41], [1.5, 7.32, 19.86], [3.57, 5.4, 19.86], [3.62, 7.94, 21.05], [1.55, 9.86, 21.05], [2.54, 6.36, 21.5], [5.0, 8.9, 22.25], [3.79, 5.56, 22.65], [1.28, 7.16, 22.65], [1.37, 9.8, 23.94], [3.83, 8.13, 23.97], [0.18, 6.33, 24.44], [2.65, 9.05, 25.09], [1.38, 7.66, 25.65], [3.56, 5.51, 25.54], [3.61, 8.02, 26.89], [1.41, 0.01, 26.69], [2.36, 6.57, 27.34], [5.08, 8.75, 28.1], [3.25, 5.25, 28.3], [1.08, 7.53, 28.31], [6.16, 4.84, 6.93], [8.43, 2.81, 6.93], [4.84, 1.28, 7.58], [7.29, 3.82, 7.99], [6.18, 2.3, 8.57], [8.31, 0.25, 8.56], [8.36, 2.81, 9.7], [6.24, 4.83, 9.7], [7.25, 1.28, 10.21], [0.08, 3.82, 10.9], [8.5, 0.46, 11.34], [6.0, 2.09, 11.34], [6.05, 4.61, 12.59], [8.56, 3.02, 12.59], [4.84, 1.27, 12.98], [7.3, 3.82, 13.74], [6.22, 2.23, 14.19], [8.29, 0.31, 14.19], [8.34, 2.86, 15.38], [6.27, 4.78, 15.38], [7.25, 1.27, 15.83], [9.71, 3.82, 16.58], [8.51, 0.47, 16.98], [6.0, 2.07, 16.98], [6.05, 4.61, 18.26], [8.56, 3.02, 18.26], [4.84, 1.27, 18.66], [7.3, 3.82, 19.41], [6.22, 2.23, 19.86], [8.29, 0.31, 19.86], [8.34, 2.86, 21.05], [6.27, 4.78, 21.05], [7.25, 1.27, 21.5], [9.71, 3.82, 22.25], [8.51, 0.47, 22.65], [6.0, 2.07, 22.65], [6.0, 4.59, 23.88], [8.54, 2.96, 23.82], [4.83, 1.28, 24.28], [7.24, 3.7, 24.97], [6.24, 2.08, 25.46], [8.61, 10.2, 25.58], [8.42, 2.61, 26.43], [6.18, 4.63, 26.62], [7.22, 1.17, 27.16], [0.19, 3.72, 27.25], [8.55, 0.4, 28.19], [6.34, 2.31, 28.29], [6.26, 9.92, 6.93], [8.53, 7.9, 6.93], [4.94, 6.37, 7.58], [7.4, 8.91, 7.99], [6.28, 7.39, 8.57], [8.41, 5.34, 8.56], [8.46, 7.9, 9.7], [6.34, 9.92, 9.7], [7.36, 6.36, 10.21], [0.18, 8.9, 10.9], [8.6, 5.54, 11.34], [6.1, 7.18, 11.34], [6.15, 9.7, 12.59], [8.66, 8.11, 12.59], [4.94, 6.36, 12.98], [7.4, 8.9, 13.74], [6.32, 7.32, 14.19], [8.39, 5.4, 14.19], [8.44, 7.94, 15.38], [6.37, 9.86, 15.38], [7.35, 6.36, 15.83], [9.81, 8.9, 16.58], [8.61, 5.56, 16.98], [6.1, 7.16, 16.98], [6.15, 9.7, 18.26], [8.66, 8.11, 18.26], [4.94, 6.36, 18.66], [7.4, 8.9, 19.41], [6.32, 7.32, 19.86], [8.39, 5.4, 19.86], [8.44, 7.94, 21.05], [6.37, 9.86, 21.05], [7.35, 6.36, 21.5], [9.81, 8.9, 22.25], [8.61, 5.56, 22.65], [6.1, 7.16, 22.65], [6.14, 9.68, 23.94], [8.64, 8.02, 23.91], [4.92, 6.35, 24.29], [7.34, 8.76, 25.04], [6.26, 7.22, 25.51], [8.35, 5.24, 25.41], [8.37, 7.74, 26.65], [6.34, 9.72, 26.82], [7.33, 6.16, 27.14], [9.74, 9.04, 27.27], [8.52, 5.11, 28.02], [6.13, 6.89, 28.4], [3.13, 7.37, 46.66], [3.95, 0.25, 46.84], [3.95, 0.26, 43.62], [3.13, 7.38, 43.56], [3.13, 7.38, 40.39], [3.95, 0.25, 40.39], [3.95, 0.25, 37.19], [3.13, 7.38, 37.19], [3.15, 7.39, 33.97], [3.95, 0.29, 34.03], [3.85, 0.44, 30.89], [3.34, 7.57, 30.71], [4.98, 3.3, 46.66], [6.0, 6.36, 46.84], [6.0, 6.36, 43.62], [4.97, 3.3, 43.56], [4.97, 3.31, 40.39], [6.0, 6.36, 40.39], [6.0, 6.36, 37.19], [4.97, 3.31, 37.19], [4.97, 3.35, 34.07], [6.02, 6.38, 34.01], [6.13, 6.43, 30.82], [4.94, 3.48, 30.86], [8.87, 5.34, 46.66], [0.26, 8.39, 46.84], [0.26, 8.4, 43.62], [8.87, 5.34, 43.56], [8.87, 5.34, 40.39], [0.26, 8.39, 40.39], [0.26, 8.39, 37.19], [8.87, 5.34, 37.19], [8.88, 5.29, 34.06], [0.25, 8.36, 33.98], [0.36, 8.2, 30.81], [8.93, 5.22, 30.99], [1.08, 1.27, 46.66], [2.11, 4.32, 46.84], [2.11, 4.33, 43.62], [1.08, 1.27, 43.56], [1.08, 1.27, 40.39], [2.1, 4.32, 40.39], [2.1, 4.32, 37.19], [1.08, 1.27, 37.19], [1.05, 1.28, 34.04], [2.12, 4.34, 33.93], [2.06, 4.16, 30.53], [0.94, 1.1, 30.98], [7.03, 9.41, 46.66], [7.85, 2.28, 46.84], [7.85, 2.29, 43.62], [7.02, 9.41, 43.56], [7.02, 9.41, 40.39], [7.84, 2.29, 40.39], [7.84, 2.29, 37.19], [7.02, 9.41, 37.19], [7.01, 9.41, 33.98], [7.79, 2.26, 33.95], [7.75, 2.21, 30.64], [6.94, 9.41, 30.64]], "largest_force_eV_per_A": 0.076}, "run_times": ["structure search with the learned potential PET-MAD and D3 (252 atoms): 602 s on 16 vCPUs (AMD EPYC).", "r²SCAN+rVV10 potentials and edges of a bulk crystal in our DFT code, 2 runs (2 to 12 atoms): 4 to 5 s each on 16 vCPUs (AMD EPYC).", "HSE06 band edges of a bulk crystal in our DFT code, 2 runs (2 to 12 atoms): 4 to 7 s each on 16 vCPUs (AMD EPYC).", "r²SCAN+rVV10 relaxation of a slab in our DFT code, 3 runs (60 to 252 atoms): 31 to 1,330 s each on 16 vCPUs (AMD EPYC, Intel Xeon).", "r²SCAN+rVV10 single point of a slab in our DFT code, 3 runs (60 to 252 atoms): 37 to 198 s each on 16 vCPUs (AMD EPYC, Intel Xeon)."]}